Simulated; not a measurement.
{"solid": "Ni2Zn11", "about": "A crystal that was tested as a rival to conductors in their atomic layer deposition. It may be unstable, or no solid at these temperatures. It was relaxed from a database's structure, with no shaking. No other forms were searched, so this needn't be the lowest or the usual one.", "method": "Plane-wave PAW DFT, with no Hubbard U or spin–orbit coupling. rev-vdW-DF2 made the structures, and the other functionals are single points on those. Each energy had a search for lower electronic states, and is extrapolated to no smearing. optB88-vdW is close kin to rev-vdW-DF2, so their agreement shows little, and RPBE has no dispersion, which leaves layered and molecular crystals strained or unbound. Every functional's thermal terms come from rev-vdW-DF2's harmonic phonons (by phonopy), at a fixed volume, with no electronic, magnetic or configurational entropy. Melting, sublimation and other changes of phase are ignored.", "lab_check": "This sort of solid hasn't been checked against measurements here.", "formation_in_eV_an_atom": {"from": "solid Ni and solid Zn", "static_energy": {"rev-vdW-DF2": -0.149, "r²SCAN+rVV10": -0.171, "optB88-vdW": -0.139, "RPBE": -0.139}, "agreement_on_that": "The methods agree on the sign, and range over 0.03 eV an atom, or 21% of their mean.", "enthalpy_at_298_K": {"rev-vdW-DF2": -0.149, "r²SCAN+rVV10": -0.171, "optB88-vdW": -0.139, "RPBE": -0.139}, "free_energy_at_200_°C": {"rev-vdW-DF2": -0.133, "r²SCAN+rVV10": -0.155, "optB88-vdW": -0.123, "RPBE": -0.123}, "free_energy_at_300_°C": {"rev-vdW-DF2": -0.13, "r²SCAN+rVV10": -0.152, "optB88-vdW": -0.12, "RPBE": -0.12}, "free_energy_at_400_°C": {"rev-vdW-DF2": -0.127, "r²SCAN+rVV10": -0.149, "optB88-vdW": -0.117, "RPBE": -0.117}}, "in_rev-vdW-DF2": {"space_group": "I-43m (217)", "volume_in_Å³_an_atom": 13.58, "shortest_distances_in_Å": {"Ni–Zn": 2.536, "Zn–Zn": 2.568}, "structure": {"cell": {"a_Å": 7.712, "b_Å": 7.712, "c_Å": 7.712, "alpha": 109.471, "beta": 109.471, "gamma": 109.471}, "fractional_positions": "Zn 0.0000 0.0000 0.2093; Zn 0.2093 0.0000 0.0000; Zn 0.0000 0.2093 0.0000; Zn 0.7907 0.7907 0.7907; Zn 0.6442 0.6442 0.0000; Zn 0.0000 0.3558 0.3558; Zn 0.3558 0.0000 0.3558; Zn 0.3558 0.3558 0.0000; Zn 0.0000 0.6442 0.6442; Zn 0.6442 0.0000 0.6442; Zn 0.7385 0.0000 0.3515; Zn 0.2615 0.2615 0.6130; Zn 0.0000 0.7385 0.3515; Zn 0.3515 0.0000 0.7385; Zn 0.3515 0.7385 0.0000; Zn 0.6130 0.2615 0.2615; Zn 0.2615 0.6130 0.2615; Zn 0.7385 0.3515 0.0000; Zn 0.0000 0.3515 0.7385; Zn 0.6485 0.3870 0.6485; Zn 0.6485 0.6485 0.3870; Zn 0.3870 0.6485 0.6485; Ni 0.0000 0.0000 0.6563; Ni 0.6563 0.0000 0.0000; Ni 0.0000 0.6563 0.0000; Ni 0.3437 0.3437 0.3437"}, "phonons": {"atoms_in_the_supercell": 52, "highest_in_cm⁻¹_with_no_LO–TO_splitting": 235, "zero_point_energy_in_eV_an_atom": 0.026, "entropy_at_298_K_in_J/K_a_mole_of_formula_units": 485.9}}, "run_times": ["rev-vdW-DF2 relaxation of a crystal (26 atoms): 12 s on 16 vCPUs (AMD EPYC).", "rev-vdW-DF2 single point, with a search for lower electronic states (26 atoms): 24 s on 16 vCPUs (AMD EPYC).", "r²SCAN+rVV10 single point, with a search for lower electronic states (26 atoms): 60 s on 16 vCPUs (AMD EPYC).", "optB88-vdW single point, with a search for lower electronic states (26 atoms): 30 s on 16 vCPUs (AMD EPYC).", "RPBE single point, with a search for lower electronic states (26 atoms): 23 s on 16 vCPUs (AMD EPYC).", "rev-vdW-DF2 forces for phonopy's finite displacements, in the DFT code (52 atoms): 129 s on 16 vCPUs (AMD EPYC)."]}